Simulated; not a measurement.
{"formula": "Fr2Rh3Se4", "space_group": "Fmmm", "property": "magnetic ground state among collinear orders", "method": {"name": "r²SCAN+rVV10", "program": "dft", "known_error": "On insulators without a U in our tests, it told rightly whether a magnet has a net moment or is an antiferromagnet in 124 of 135, missed measured ordered moments by 0.4 μB on average, and gave an order to 9 of 22 that really have none."}, "notes": ["The moments are spins alone, and a site's is that within a sphere whose radius is about 0.4 of its atom's shortest bond.", "A label such as Rh1 counts that element's sites, in the structure's order.", "The values with spin–orbit coupling rest on a further run, with no atom moved and the spins started along c. All the others leave it out.", "Nearly all the compounds of Fr from which the hull is built are copies of like elements' compounds, so a missing competing phase is likelier than usual.", "Without a U, the gap in r²SCAN+rVV10 of a compound with moments on an open d shell can be several times too narrow.", "The magnetic orders were compared without spin–orbit coupling, which is strong on Rh, and can change which is lowest."], "caution": "Some of these results are doubtful; see the notes after them.", "values": {"magnetic_order": "antiferromagnetic", "kind_of_order_is_decided_in_this_method": false, "net_moment_μB_per_formula_unit": 0.0, "site_moments_μB": {"Rh1": [0.74, -0.74], "Rh2": [0.73, -0.73], "Se": [0.1, -0.1]}, "with_spin_orbit": {"sizes_of_spin_moments_μB": {"Rh": 0.73}}, "without_it_on_the_same_k_points": {"sizes_of_spin_moments_μB": {"Rh": 0.73}}, "list_of_orders": [{"order": "the ground state's order (spins opposed in none of the Rh1–Rh2 pairs at 3.11 Å and all of the Rh2–Rh2 pairs at 7.54 Å)", "energy_meV_per_magnetic_atom": -0.5}, {"order": "parallel spins", "energy_meV_per_magnetic_atom": 0}, {"order": "spins opposed in 1/4 of the Rh1–Rh2 pairs at 3.11 Å and half of the Rh2–Rh2 pairs at 7.54 Å", "energy_meV_per_magnetic_atom": 48}, {"order": "spins opposed in all of the Rh1–Rh2 pairs at 3.11 Å and all of the Rh2–Rh2 pairs at 7.54 Å (0.5 μB on Rh)", "energy_meV_per_magnetic_atom": 93}]}, "structure": {"cell": {"a": 6.267, "b": 10.763, "c": 15.084}, "sites": [["Fr", "8i", 0, 0, 0.3412], ["Rh", "4a", 0, 0, 0], ["Rh", "8e", 0.25, 0.25, 0], ["Se", "16m", 0, 0.1672, 0.1099]], "relaxed_in": "r²SCAN+rVV10", "starting_structure": "a guess, made by putting other elements into another crystal's structure, with its cell estimated from like compounds, by learned potentials and a fit to DFT's volumes"}, "ground_state": {"method": "r²SCAN+rVV10", "program": "dft", "energy_above_hull_meV_per_atom": 0}, "notes_on_the_results": {"notes": ["By their coarse meshes of k-points, the list's energies can be several meV off.", "The magnetic order is undecided, since the lowest states are too close to rank with confidence. One of them has a net moment of 3.0 μB per formula unit, and the values are for another. Spins are parallel out to 6.27 Å, and opposed in all of the Rh2–Rh2 pairs at 7.54 Å and in all of the Rh1–Rh2 pairs at 8.16 Å. The spins form alternating (001) layers, 7.5 Å apart.", "This is the lowest state found from 13 collinear starts. The list's distances and energies, per Rh, are from rougher runs with fewer k-points, on the structure relaxed from parallel spins. With the full k-points, and relaxed only where that promised a gain, this state lies 0.4 meV per Rh below parallel spins. Relaxing this order promised next to no gain, so its structure is the one to which the parallel start relaxed. The list leaves out further states, from +48 up. In the list, the state at +93 is a metal."]}}